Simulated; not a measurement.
{"series": "Paramagnetic Si on a cation's site, where that cation's formal charge and the defect's charge add to +5, with S = 1/2", "what_changes": "the host or the site, and with them perhaps the atom that holds the spin", "about": "These values are gathered from the members' own records, and the series may have further members that aren't given here. A pair of members is compared in the methods that have both. The methods disagree on it if two put it in opposite orders, each by more than any stated margin, and it's otherwise too close to tell if one is within that margin. Signs are counted likewise. A percentage is null where the mean size is within the margin. Agreement between methods doesn't show that they're right.", "quantities": [{"quantity": "the isotropic hyperfine coupling of ²⁹Si, in MHz", "methods_and_checks": ["These are calculated by DFT in VASP, in HSE06, a dielectric-dependent PBE0, r²SCAN and PBEsol, all at HSE06's static structure, with no spin–orbit coupling. Even in the hybrids, a small isotropic part can be off by tens of per cent or more for that reason, as each record's tests on radicals show. Each cell has one k-point. For the same spin density a coupling goes as 1/S. Against measured couplings, HSE06's median error in size was 7% for nuclei other than transition-metal guests' own, which passed our check, and 39% for those, which missed it: d³ and d⁵ ions were too small, and the d⁷ and d⁸ ions of Co, Ni and Cu too large."], "members": [{"member": "Si_Hf(+1) in Hf₀.₅Zr₀.₅O₂ in hafnia's polar orthorhombic form, with Hf and Zr in alternate (001) planes", "note": "a small coupling of Zr is rough", "HSE06": 0.56, "DD-PBE0": 0.55, "r²SCAN": 0.64, "PBEsol": 0.68}, {"member": "Si_Hf(+1) in monoclinic HfO₂", "HSE06": 15.9, "DD-PBE0": 15.5, "r²SCAN": 16.7, "PBEsol": 14.1}, {"member": "Si_Hf(+1) in polar orthorhombic HfO₂", "note": "its own record has a further note", "HSE06": 32.2, "DD-PBE0": 31.2, "r²SCAN": 29.9, "PBEsol": 26.5}, {"member": "Si_Sn(+1) in rutile SnO₂", "HSE06": 9.57, "DD-PBE0": 9.57, "r²SCAN": 12.1, "PBEsol": 12.5}, {"member": "Si_Y(+2) in bixbyite Y₂O₃", "note": "on site 2 of Y's 2 kinds (6 O at a mean 2.28 Å in the crystal)", "HSE06": 2.39, "DD-PBE0": 2.25, "r²SCAN": 3.86, "PBEsol": 5.13}, {"member": "Si_Zr(+1) in monoclinic ZrO₂", "note": "a small coupling of Zr is rough", "HSE06": 0.91, "DD-PBE0": 0.92, "r²SCAN": 1.12, "PBEsol": 1.25}], "agreement": {"margin": 1.0, "all methods": {"on_each_member's_sign": {"agree": 4, "disagree": 0, "too_close_to_tell": 2}, "on_each_pair's_order": {"agree": 14, "disagree": 0, "too_close_to_tell": 1}}, "DD-PBE0 against HSE06": {"on_each_member's_sign": {"agree": 4, "disagree": 0, "too_close_to_tell": 2}, "on_each_pair's_order": {"agree": 14, "disagree": 0, "too_close_to_tell": 1}, "mean_difference": -0.257, "mean_absolute_difference_as_percent_of_the_mean_size": 2.5, "mean_absolute_difference_in_changes_between_members_as_percent_of_their_mean_size": 3.0}, "r²SCAN against HSE06": {"on_each_member's_sign": {"agree": 4, "disagree": 0, "too_close_to_tell": 2}, "on_each_pair's_order": {"agree": 14, "disagree": 0, "too_close_to_tell": 1}, "mean_difference": 0.465, "mean_absolute_difference_as_percent_of_the_mean_size": 12.0, "mean_absolute_difference_in_changes_between_members_as_percent_of_their_mean_size": 13.7}, "PBEsol against HSE06": {"on_each_member's_sign": {"agree": 4, "disagree": 0, "too_close_to_tell": 2}, "on_each_pair's_order": {"agree": 14, "disagree": 0, "too_close_to_tell": 1}, "mean_difference": -0.228, "mean_absolute_difference_as_percent_of_the_mean_size": 22.2, "mean_absolute_difference_in_changes_between_members_as_percent_of_their_mean_size": 27.1}}}, {"quantity": "the net spin in the space that is nearer to the guest than to any other atom, in electrons", "methods_and_checks": ["These are calculated by DFT in VASP, in HSE06, a dielectric-dependent PBE0, r²SCAN and PBEsol, all at HSE06's static structure, with no spin–orbit coupling. Even in the hybrids, a small isotropic part can be off by tens of per cent or more for that reason, as each record's tests on radicals show. Each cell has one k-point. For the same spin density a coupling goes as 1/S. Against measured couplings, HSE06's median error in size was 7% for nuclei other than transition-metal guests' own, which passed our check, and 39% for those, which missed it: d³ and d⁵ ions were too small, and the d⁷ and d⁸ ions of Co, Ni and Cu too large."], "members": [{"member": "Si_Hf(+1) in Hf₀.₅Zr₀.₅O₂ in hafnia's polar orthorhombic form, with Hf and Zr in alternate (001) planes", "note": "a small coupling of Zr is rough", "HSE06": -0.001, "DD-PBE0": -0.001, "r²SCAN": -0.001, "PBEsol": 0.0}, {"member": "Si_Hf(+1) in monoclinic HfO₂", "HSE06": -0.007, "DD-PBE0": -0.007, "r²SCAN": -0.007, "PBEsol": -0.005}, {"member": "Si_Hf(+1) in polar orthorhombic HfO₂", "note": "its own record has a further note", "HSE06": -0.013, "DD-PBE0": -0.013, "r²SCAN": -0.013, "PBEsol": -0.009}, {"member": "Si_Sn(+1) in rutile SnO₂", "HSE06": -0.009, "DD-PBE0": -0.009, "r²SCAN": -0.011, "PBEsol": -0.008}, {"member": "Si_Y(+2) in bixbyite Y₂O₃", "note": "on site 2 of Y's 2 kinds (6 O at a mean 2.28 Å in the crystal)", "HSE06": -0.003, "DD-PBE0": -0.003, "r²SCAN": -0.003, "PBEsol": -0.002}, {"member": "Si_Zr(+1) in monoclinic ZrO₂", "note": "a small coupling of Zr is rough", "HSE06": -0.001, "DD-PBE0": -0.001, "r²SCAN": -0.001, "PBEsol": 0.0}], "agreement": {"margin": 0.02, "all methods": {"on_each_member's_sign": {"agree": 0, "disagree": 0, "too_close_to_tell": 6}, "on_each_pair's_order": {"agree": 0, "disagree": 0, "too_close_to_tell": 15}}, "DD-PBE0 against HSE06": {"on_each_member's_sign": {"agree": 0, "disagree": 0, "too_close_to_tell": 6}, "on_each_pair's_order": {"agree": 0, "disagree": 0, "too_close_to_tell": 15}, "mean_difference": 0.0, "mean_absolute_difference_as_percent_of_the_mean_size": null, "mean_absolute_difference_in_changes_between_members_as_percent_of_their_mean_size": null}, "r²SCAN against HSE06": {"on_each_member's_sign": {"agree": 0, "disagree": 0, "too_close_to_tell": 6}, "on_each_pair's_order": {"agree": 0, "disagree": 0, "too_close_to_tell": 15}, "mean_difference": -0.000333, "mean_absolute_difference_as_percent_of_the_mean_size": null, "mean_absolute_difference_in_changes_between_members_as_percent_of_their_mean_size": null}, "PBEsol against HSE06": {"on_each_member's_sign": {"agree": 0, "disagree": 0, "too_close_to_tell": 6}, "on_each_pair's_order": {"agree": 0, "disagree": 0, "too_close_to_tell": 15}, "mean_difference": 0.00167, "mean_absolute_difference_as_percent_of_the_mean_size": null, "mean_absolute_difference_in_changes_between_members_as_percent_of_their_mean_size": null}}}]}